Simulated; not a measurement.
{"formula": "Pb3O2(TeO3)", "space_group": "Cmc2_1", "property": "effective masses", "method": {"name": "r²SCAN+rVV10 without spin–orbit coupling or phonons, as the bare bands' conductivity masses, averaged over each edge's carriers at 300 K", "program": "The DFT code and BoltzTraP2 26.3.1", "known_error": "We have no test on bands as narrow as its holes', whose masses depend strongly on the functional, and whose real carriers often hop as small polarons, while in our tests the electrons' masses of 12 semiconductors were 8% off HSE06's."}, "notes": ["The layers lie in the ac plane.", "By the lengths of its bonds it only just counts as layered, so the mass within its layers needn't be that of separate sheets.", "A carrier's mass is the harmonic mean over directions.", "The distance to the next band is the least at one k-point, among the states within 0.1 eV of the edge.", "Spin–orbit coupling on its heavy atoms can change the masses markedly.", "Coordinates of k are in the reciprocal axes of the conventional cell.", "The remaining notes are on the crystal's structure and ground state.", "The gap in r²SCAN+rVV10 is typically 20 to 30% too narrow, by our tests."], "structure": {"cell": {"a": 10.808, "b": 10.9, "c": 5.742}, "sites": [["Pb", "4a", 0, 0.1166, 0], ["Pb", "8b", 0.2404, 0.1116, 0.4913], ["Te", "4a", 0, 0.3737, 0.5546], ["O", "4a", 0, 0.2149, 0.4341], ["O", "8b", 0.1314, 0.004, 0.2242], ["O", "8b", 0.1332, 0.4394, 0.3849]], "relaxed_in": "r²SCAN+rVV10", "starting_structure": "a guess, made by putting other elements into another crystal's structure, and relaxing or resizing it with learned potentials"}, "values": {"electron_mass_mₑ": 1.2, "electron_masses_by_direction_mₑ": {"along c": 0.89, "along b": 1.1, "along a": 2.1}, "electron_mass_within_layers_mₑ": 1.3, "electron_density_of_states_mass_mₑ": 2.0, "effective_density_of_conduction_states_at_300_K_per_cm3": 6.9e+19, "conduction_bottom_at": "near k = (0, 0, 0.3)", "distance_to_the_next_conduction_band_eV": 0.4, "hole_mass_mₑ": 3.2, "hole_masses_by_direction_mₑ": {"along b": 1.8, "along a": 3.7, "along c": 7.7}, "hole_mass_within_layers_mₑ": 5.0, "hole_density_of_states_mass_mₑ": 4.1, "effective_density_of_valence_states_at_300_K_per_cm3": 2.1e+20, "valence_top_at": "Γ", "distance_to_the_next_valence_band_eV": 0.22}, "ground_state": {"method": "r²SCAN+rVV10", "program": "dft", "energy_above_hull_meV_per_atom": 4, "magnetic_order": "none"}, "run_times": {"this_property": ["r²SCAN+rVV10 single point with band energies, 6 runs (18 atoms, 36 k-points): from 11 s (bands at 72 k-points) to 48 s (bands at 320 k-points) on 16 vCPUs, summing to 3.3 min.", "r²SCAN+rVV10 single point with band energies (18 atoms, 36 k-points, bands at 1 k-point): 18 s on 4 vCPUs (Intel Xeon).", "BoltzTraP2, band interpolation and Boltzmann transport (18 atoms, 5 bands, 547 irreducible k-points): 10 s on 4 vCPUs (AMD EPYC).", "Together these used 55 vCPU-minutes."]}}